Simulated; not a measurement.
{"series": "Adsorption of the compounds MCp2 on bare monoclinic HfO₂(001)", "what_changes": "the central atom M", "about": "These values are gathered from the members' own records, and the series may have further members that aren't given here. A pair of members is compared in the methods that have both. The methods disagree on it if two put it in opposite orders, each by more than any stated margin, and it's otherwise too close to tell if one is within that margin. Signs are counted likewise. A percentage is null where the mean size is within the margin. Agreement between methods doesn't show that they're right.", "quantities": [{"quantity": "adsorption energy, in eV", "methods_and_checks": ["Plane-wave PAW DFT, with one adsorbate in a periodic slab's cell. A learned potential proposed the poses, r²SCAN+rVV10 relaxed the best, and the other functionals took its lowest structure, which they relaxed again on metals and left as it was elsewhere, so another form may be lower in them. Each value is for the lowest structure found in which the adsorbate stays whole, counted from the clean slab and the free adsorbate, and is negative for binding. A member that reacted in every start, or in effect in its lowest structure, is missing. Reactions weren't searched for and no barrier was calculated, so a member with no remark on a lower product may be only metastable too. Members can also differ in their cell, as each one's coverage shows, and unlike surfaces in their slab's thickness and in how fully they're ended."], "members": [{"member": "MgCp2", "note": "0.9 per nm²; C bonded to the surface's Hf at 2.42 Å, with 3 Mg–C bonds much stretched, with 1 Hf–O bond of the slab opened; counted from a metastable form of the clean slab; its class is unchecked against measurements; its own record has a doubt", "r²SCAN+rVV10": -2.98, "rev-vdW-DF2": -2.48, "RPBE-D3": -2.28, "HSE06-D3": -3.21, "ωB97M-V": -3.04}, {"member": "CoCp2", "note": "0.9 per nm²; Co bonded to the surface's O at 1.90 Å, with 4 Co–C bonds much stretched, with 1 Hf–O bond of the slab opened; counted from a metastable form of the clean slab; its class is unchecked against measurements; its own record has a doubt", "r²SCAN+rVV10": -1.18, "rev-vdW-DF2": -0.62, "RPBE-D3": -0.36}, {"member": "RuCp2", "note": "0.9 per nm²; C bonded to the surface's Hf at 2.59 Å, with 1 Hf–O bond of the slab opened; counted from a metastable form of the clean slab; its class is unchecked against measurements", "rev-vdW-DF2": -0.96, "RPBE-D3": -0.89, "HSE06-D3": -1.43, "ωB97M-V": -1.26}]}]}